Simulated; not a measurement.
{"formula": "Nb5Pd4Si4", "space_group": "I4/m", "property": "plasma frequency and Fermi velocity", "method": {"name": "r²SCAN", "program": "The DFT code and BoltzTraP2 26.3.1", "known_error": "In our tests on 28 metals, its plasma frequencies missed the measured ones by 13% in the median and were mostly too high, most of all in the magnets Fe and FeSn, at 1.7 and 2.6 times the measured."}, "notes": ["BoltzTraP2 interpolated the bands from 1076 irreducible k-points. The sums over the Fermi surface are at 300 K, without spin–orbit coupling. The plasma frequency is Drude's, unscreened. All electrons are taken to have one mean free path λ, which isn't calculated. Correlations that make electrons heavier are left out."], "values": {"plasma_frequency_eV": 2.69, "rms_fermi_velocity_1e5_m_per_s": 2.42, "resistivity_times_mean_free_path_1e-16_ohm_m2": 18.1, "lowest_plasma_frequency_eV": 2.58, "highest_plasma_frequency_eV": 2.9, "resistivity_times_mean_free_path_along_best_axis_1e-16_ohm_m2": 15.7, "resistivity_times_mean_free_path_along_worst_axis_1e-16_ohm_m2": 19.5}, "structure": {"cell": {"a": 10.492, "c": 3.647}, "sites": [["Nb", "2a", 0, 0, 0], ["Nb", "8h", 0.3075, 0.3753, 0], ["Pd", "8h", 0.1137, 0.5895, 0], ["Si", "8h", 0.0598, 0.2463, 0]], "relaxed_in": "r²SCAN", "starting_structure": "a guess, made by putting other elements into another crystal's structure, and relaxing or resizing it with learned potentials"}, "ground_state": {"method": "r²SCAN", "program": "dft", "energy_above_hull_meV_per_atom": 20, "magnetic_order": "none"}, "notes_on_the_results": {"notes": ["The plasma frequency is 2.58 eV in the ab plane and 2.90 along c, with a root mean square of 2.69. On their own k-mesh, these sums have 0.73 states per eV and atom at the Fermi level.", "The resistivity times λ is 19.5 × 10⁻¹⁶ Ω m² in the ab plane and 15.7 along c, with a harmonic mean of 18.1."]}, "run_times": {"this_property": ["r²SCAN single point with band energies, 7 runs (13 atoms, 324 k-points): from 9 s (bands at 56 k-points) to 35 s (bands at 1,076 k-points) on 16 vCPUs (AMD EPYC), summing to 2.5 min.", "BoltzTraP2, band interpolation and Boltzmann transport, 4 runs (13 atoms, 6 bands): from 4 s (56 irreducible k-points) to 10 s (1,076 irreducible k-points) on 4 vCPUs (AMD EPYC), summing to 22 s.", "Together these used 41 vCPU-minutes."]}}